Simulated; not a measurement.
{"title": "Pt dissolved in Ta₅N₆", "series": ["Guests in Ta₅N₆, between the sites", "Guests in Ta₅N₆, on the N site", "Guests in Ta₅N₆, on the Ta site", "Pt in conducting nitrides, between the sites", "Pt in conducting nitrides, on a metal's site", "Pt in conducting nitrides, on a non-metal's site"], "method": "Plane-wave PAW DFT in our DFT code, in a neutral periodic cell of the ideal crystal, of fixed size, at 0 K, with no zero-point energy or spin–orbit coupling. The learned potential PET-MAD-S 1.6 proposed starting structures, and gives none of the values. r²SCAN relaxed them with quicker settings: a 2×2×1 k-mesh, a smearing of 0.2 eV, coarser grids, larger cores for a host's late metals, and plane waves that fade out around 390 eV. r²SCAN's energies are single points at those structures, on a 7×7×3 mesh (interpolated from a coarser one) with that cutoff at 570 eV and a search for lower electronic and magnetic states, and are extrapolated from a smearing of 0.1 eV to none. PBEsol, RPBE and optB86b-vdW gave single points on the coarse mesh, with spin only where r²SCAN has moments and with those structures stretched to each one's own lattice, and take r²SCAN's correction for the mesh. Tantalum has 13 valence electrons.", "definitions": "A solution energy is that of putting one guest atom in the crystal, and is positive where that costs energy. The guest comes from face-centred cubic Pt. A removed host atom joins its own pure element (body-centred cubic Ta; N₂ gas), so energies for different sites aren't for one equilibrium. A relaxation volume is by how much the defect would swell the crystal at a fixed shape (which the bulk modulus also assumes), from the cell's pressure. The strain energy is roughly what that swelling would take off the solution energy, and hasn't been taken off.", "known_errors": "These solution energies haven't been checked against measurements. In tests, a final mesh 1.6 times as dense moved 9 solution energies by 0.03 eV on average (0.9% of their size, and 0.06 eV at most). Cells of twice the size moved 15 solution energies by 0.05 eV on average (1.4% of their size, and 0.19 eV at most). VASP in our DFT code's place moved 9 solution energies by 0.01 eV on average (0.3% of their size, and 0.03 eV at most).", "host": {"name": "Ta₅N₆", "structure": "Nb₅N₆ type, with ordered metal vacancies", "space_group": "P6_3/mcm (193)", "r²SCAN lattice constants, Å": [5.186, 5.186, 10.42], "r²SCAN bulk modulus, GPa": 306, "supercell": "176 sites, at least 10.37 Å from their images", "formation energy, eV per atom": {"r²SCAN": -1.3, "PBEsol": -1.31, "RPBE": -0.93, "optB86b-vdW": -1.3}, "r²SCAN mean Bader charges, e": {"Ta": 2.05, "N": -1.71}}, "sites": {"on the Ta site": {"solution energy, eV": {"against pure Ta": {"r²SCAN": 4.39, "PBEsol": 5.13, "RPBE": 4.17, "optB86b-vdW": 4.82}}, "agreement": "r²SCAN, PBEsol, RPBE and optB86b-vdW put it from 4.17 to 5.13 eV, a spread of 22% of r²SCAN's value.", "in r²SCAN": {"guest's nearest atoms' distances, Å": {"N": [1.93, 1.93]}, "guest's Bader charge, e": 0.04, "guest's Bader volume, Å³": 17.0, "guest's moment, μB": 0.0, "relaxation volume, Å³": 10.3, "those distances in the perfect crystal, Å": {"N": [2.13, 2.13, 2.13, 2.13, 2.13, 2.13]}, "guest's distance from the site, Å": 1.81, "largest move of a host atom, Å": 0.37, "strain energy of the fixed cell, eV": 0.05, "atoms around the guest (x y z from it, Å)": "N 0.30 1.15 1.52; N -0.85 -0.84 -1.52; N 1.98 1.01 -1.28; N 0.11 -2.22 1.28; Ta 0.79 2.46 -0.10; Ta -1.73 -1.91 0.10; Ta 0.18 0.85 -2.64; Ta -0.65 -0.58 2.64; N -2.47 -0.64 1.38; N -0.68 2.46 -1.38; N 1.90 -2.16 -1.27; N 2.82 -0.57 1.27; Ta 1.94 0.88 2.70; Ta 0.20 -2.12 -2.70", "each Wyckoff site's energy over the lowest, with the quicker settings, eV": [["4d", 0.0], ["6g", 0.62]]}}, "on the N site": {"solution energy, eV": {"against pure N": {"r²SCAN": 4.12, "PBEsol": 4.2, "RPBE": 3.54, "optB86b-vdW": 4.12}}, "agreement": "r²SCAN, PBEsol, RPBE and optB86b-vdW put it from 3.54 to 4.20 eV, a spread of 16% of r²SCAN's value.", "in r²SCAN": {"guest's nearest atoms' distances, Å": {"N": [2.39, 2.4, 2.5, 2.51], "Ta": [2.54, 2.54, 2.59, 2.59]}, "guest's Bader charge, e": -0.71, "guest's Bader volume, Å³": 17.1, "guest's moment, μB": 0.0, "relaxation volume, Å³": 8.5, "those distances in the perfect crystal, Å": {"Ta": [2.13, 2.13, 2.18, 2.18, 2.19], "N": [2.68]}, "guest's distance from the site, Å": 1.25, "largest move of a host atom, Å": 0.12, "strain energy of the fixed cell, eV": 0.04, "atoms around the guest (x y z from it, Å)": "N -1.66 -1.59 0.67; N -1.66 1.59 0.67; N 0.18 1.58 -1.93; N 0.18 -1.58 -1.94; Ta 1.98 -1.48 -0.56; Ta 1.98 1.49 -0.56; Ta 0.10 1.52 2.09; Ta 0.10 -1.52 2.09; N -2.49 0.00 -1.87; Ta -0.66 -3.01 -0.61; Ta -0.67 3.01 -0.61; Ta -2.40 0.00 2.04; N 0.99 -2.97 0.69; N 0.99 2.98 0.68; N 2.70 0.00 -1.89; Ta 0.97 0.00 -3.24; N 1.06 0.00 3.26; Ta 2.85 0.00 1.94"}}, "added, as an interstitial": {"solution energy, eV": {"r²SCAN": 5.34, "PBEsol": 5.47, "RPBE": 5.3, "optB86b-vdW": 5.29}, "agreement": "r²SCAN, PBEsol, RPBE and optB86b-vdW put it from 5.29 to 5.47 eV, a spread of 3% of r²SCAN's value.", "in r²SCAN": {"form": "The guest lies off the sites, 1.54 Å from the nearest. Empty or shared site: Ta (1.5 Å from the guest). An atom of Ta (3.9 Å from the guest) lies off the sites, 2.08 Å from an atom of N.", "guest's nearest atoms' distances, Å": {"N": [1.92, 1.93]}, "guest's Bader charge, e": 0.02, "guest's Bader volume, Å³": 17.4, "guest's moment, μB": 0.0, "relaxation volume, Å³": 16.6, "atoms around the guest (x y z from it, Å)": "N -1.19 -0.06 -1.50; N 1.08 -0.08 1.59; Ta -2.58 -0.32 0.09; Ta 2.65 -0.14 0.01; N 1.81 1.50 -1.30; Ta 0.79 -0.01 -2.61; N 1.76 -1.56 -1.37; N -1.90 1.45 1.32; Ta -0.88 -0.01 2.66; N -1.86 -1.57 1.41; N 0.85 2.95 1.33; N -0.98 3.01 -1.26; N -0.88 -3.04 -1.34; N 0.83 -3.06 1.32", "strain energy of the fixed cell, eV": 0.14}}}, "notes_on_the_results": {"doubts": ["In r²SCAN this ideal crystal would gain by forming vacancies at any chemical potentials, so a real one probably differs from it, and nothing is given for an equilibrium."]}, "run_times": ["r²SCAN relaxation of the perfect supercell, in our DFT code (176 atoms): 78 s on 16 vCPUs (AMD EPYC).", "r²SCAN single points at the full cutoff, on the fine mesh with a search for lower electronic states, and on the coarse mesh, in our DFT code, 7 runs (176 to 177 atoms): 45 to 75 s each on one H100.", "single points in PBEsol, RPBE, optB86b-vdW, in our DFT code, 4 runs (176 to 177 atoms): 12 to 36 s each on one H100.", "relaxations of a reference crystal or molecule in each functional, in our DFT code, 8 runs (1 to 22 atoms): 7 to 62 s each on 8 vCPUs (AMD EPYC).", "a search for single sites' forms with the learned potential PET-MAD-S 1.6, which only proposes structures, 2 runs (176 atoms): 155 to 354 s each on 4 vCPUs (AMD EPYC).", "r²SCAN relaxations of one site, in our DFT code, 2 runs (176 atoms): 114 to 1,246 s each on 8 vCPUs (AMD EPYC, Intel Xeon).", "a search for forms and paths with the learned potential PET-MAD-S 1.6, which only proposes structures (177 atoms): 4,881 s on 8 vCPUs (Intel Xeon).", "a stretch of the search for the lowest path, which is many r²SCAN relaxations and elastic bands, in our DFT code (177 atoms): 734 s on one H100."]}